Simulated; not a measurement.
{"formula": "GaTi2V2Se8", "space_group": "Imm2", "property": "magnetic ground state among collinear orders", "method": {"name": "r²SCAN", "program": "dft", "known_error": "On insulators without a U in our tests, it told rightly whether a magnet has a net moment or is an antiferromagnet in 124 of 135, missed measured ordered moments by 0.4 μB on average, and gave an order to 9 of 22 that really have none. Its competing phases and elements may have used any of our builds. Put on one zero, their energies agreed within 0.13 meV per atom in nine of ten, but about one magnetic run in fifty ended in another state."}, "notes": ["The moments are spins alone, and a site's is that within a sphere whose radius is about 0.4 of its atom's shortest bond.", "A label such as Se1 counts that element's sites, in the structure's order."], "caution": "Some of these results are doubtful; see the notes after them.", "structure": {"cell": {"a": 7.324, "b": 7.381, "c": 10.476}, "sites": [["Ga", "2a", 0, 0, 0], ["Ti", "4d", 0, 0.2256, 0.3869], ["V", "4c", 0.2158, 0, 0.6044], ["Se", "4c", 0.2477, 0, 0.3639], ["Se", "4c", 0.2613, 0, 0.8563], ["Se", "4d", 0, 0.2604, 0.6186], ["Se", "4d", 0, 0.2759, 0.127]], "relaxed_in": "r²SCAN", "starting_structure": "a guess, made by putting other elements into another crystal's structure, and relaxing or resizing it with learned potentials"}, "values": {"magnetic_order": "antiferromagnetic", "kind_of_order_is_decided_in_this_method": true, "net_moment_μB_per_formula_unit": 0.0, "site_moments_μB": {"Ti": [0.33, -0.33, 0.3, -0.3], "V": [1.9, -1.9], "Se1": [0.04, -0.04], "Se3": [0.07, -0.07], "Se4": [0.04, -0.04]}, "list_of_orders": [{"order": "the ground state's order (spins opposed in none of the V–V pairs at 3.16 Å, none at 4.16 Å, half at 6.43 Å and 3/5 at 7.38 Å)", "energy_meV_per_magnetic_atom": -2.5}, {"order": "parallel spins", "energy_meV_per_magnetic_atom": 0}, {"order": "spins opposed in none of the V–V pairs at 3.16 Å, none at 4.16 Å, all at 6.43 Å and 4/5 at 7.38 Å", "energy_meV_per_magnetic_atom": 1.7}, {"order": "spins opposed in none of the V–V pairs at 3.16 Å, all at 4.16 Å, half at 6.43 Å and 3/5 at 7.38 Å", "energy_meV_per_magnetic_atom": 2.1}, {"order": "spins opposed in all of the V–V pairs at 3.16 Å, none at 4.16 Å, half at 6.43 Å and 2/5 at 7.38 Å", "energy_meV_per_magnetic_atom": 113}]}, "ground_state": {"method": "r²SCAN", "program": "dft", "energy_above_hull_meV_per_atom": 0}, "notes_on_the_results": {"notes": ["By their coarse meshes of k-points, the list's energies can be several meV off.", "Spins are parallel out to 4.16 Å, and opposed in half of the V–V pairs at 6.43 Å and in none at 7.32 Å. The spins form alternating (011) layers, 6.0 Å apart.", "This is the lowest state found from 12 collinear starts. The list's distances and energies, per V, are from rougher runs with fewer k-points, on the structure relaxed from parallel spins. With the full k-points, and relaxed only where that promised a gain, this state lies 2.6 meV per V below parallel spins. Relaxing this order promised next to no gain, so its structure is the one to which the parallel start relaxed. The list leaves out further states, from +5.9 up.", "Calculated moments can open a gap as narrow as this crystal's in one that is really a metal, as r²SCAN's do in TaSe₂, though a real gap may also be wider."]}}